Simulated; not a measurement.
{"formula": "KGaMo2O8", "space_group": "C2/c", "property": "band gap", "method": {"name": "HSE06, without phonons or spin–orbit coupling, but for the values that name the coupling", "program": "dft"}, "notes": ["HSE06's band edges were sought on its k-mesh, at points where the ground state's bands lie at or near their edges, and where its own levels pointed to a narrower gap. So a place that symmetry doesn't fix is usually taken from those bands, and is only rough.", "Coordinates of k are in the reciprocal axes of the conventional cell."], "structure": {"cell": {"a": 17.603, "b": 5.669, "c": 8.969, "beta": 119.07}, "sites": [["K", "4e", 0, 0.6775, 0.25], ["Ga", "4c", 0.25, 0.25, 0], ["Mo", "8f", 0.1509, 0.2249, 0.2684], ["O", "8f", 0.0475, 0.2822, 0.1074], ["O", "8f", 0.1479, 0.0588, 0.8556], ["O", "8f", 0.1793, 0.4561, 0.4234], ["O", "8f", 0.2235, 0.2197, 0.1857]], "relaxed_in": "r²SCAN", "starting_structure": "a guess, made by putting other elements into another crystal's structure, and relaxing or resizing it with learned potentials"}, "values": {"band_gap_eV": 5.38, "gap_type": "indirect", "valence_top_at": "zone-boundary point k = (1, 0, 0)", "conduction_bottom_at": "near k = (1, 0.38, 0)", "least_direct_gap_eV": 5.48, "least_direct_gap_at": "near k = (0.27, 0.37, 0.07)", "band_gap_with_spin_orbit_eV": 5.37}, "ground_state": {"method": "r²SCAN", "program": "dft", "energy_above_hull_meV_per_atom": 0, "band_gap_eV": 4.3, "magnetic_order": "none"}, "notes_on_the_results": {"notes": ["The gap with spin–orbit coupling is HSE06's, less the 0.01 eV that the coupling takes from the gap in r²SCAN on this structure."], "on_the_method": {"known_error": "In our tests on 35 oxides of early transition metals to which it gave over 4 eV, HSE06's gap was always wider than the measured one, mostly an edge of absorption, by 1.0 eV on average."}}, "run_times": {"this_property": ["HSE06 single point with band energies (24 atoms, 16 k-points, bands at 6 k-points): 30 s on 16 vCPUs (Intel Xeon).", "r²SCAN+SOC single point with band energies (24 atoms, 24 k-points, with a search for the band edges over many further k-points): 29 s on 16 vCPUs (Intel Xeon).", "Together these used 16 vCPU-minutes.", "Of these, the runs added for a study of the band edges with spin–orbit coupling (methods run: r²SCAN+SOC) used 7.7 vCPU-minutes.", "A calculation may also rest on runs that weren't added for it."]}}